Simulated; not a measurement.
{"what": "One Ar atom of 50 eV hits bare Si(100), with buckled dimers (p(2×2)), at 30° from the normal, as an ion from a plasma would", "aimed_at": "point 1 of an evenly scattered sequence, travelling at 198° from the x axis", "series": "Other records change one of the energy, the projectile, the angle, the aim and the surface.", "method": "Born–Oppenheimer dynamics on r²SCAN forces from plane-wave PAW DFT in VASP, at a cutoff of 400 eV, with the PAW files Si_GW, H_GW and Ar_GW, the Γ point, Gaussian smearing of 0.08 eV and no dipole correction. Our script moved the atoms by velocity Verlet, with a varying time step. The slab was relaxed in r²SCAN, to forces of 0.04 eV/Å, and starts at rest, with no thermal or zero-point motion. The Ar arrives as a neutral atom with 50 eV far from the surface, and stands for an ion that has been neutralised on its way in. The atoms at the slab's back are on weak springs, with friction and a mass of at least 16 daltons, so that they take up the shock as a deep solid would. Atoms over 6.1 Å to the side of the first contact have a weaker friction, which takes up what would have spread sideways, unless the projectile has touched them or they're off their sites. Spin-polarised states are tried as atoms come loose. They're also tried every 70 steps while a bond is broken. If a trial's state is lower, and the atom or group that gains the moment is loose, that gets the difference back as motion, having been pulled back by too high a state. Otherwise the difference is lost. Whatever comes clear of the slab is taken out of the cell, and its energy is corrected for the rest of its way by calculating it and the slab apart. The run ends 60 fs after the last atom had 1 eV or was on its way out, or at a limit of time or steps. It goes on for up to 510 fs after the hardest collision while a halogen, or a projectile heavier than He, is driven in and most of the energy is potential, since it may then rebound. If a bond has changed, an atom other than H is over 2 Å from its place, or the slab has gained or lost an atom, it's then relaxed with its back held, which is a sudden quench.", "surface": "The slab was cut from the bulk crystal, with 7 atomic layers and an H-capped back. The lowest 2 layers and their H are held. The p(2×2) buckling stands in for the real face's closely related c(4×2). For this impact it was repeated sideways, to 2 times the area and thickened by 2.7 Å of its crystal. The cell is Si₁₄₄H₃₂, over 236 Å², and 11.9 Å thick. Here only 64 atoms count as its back, and the rest are free.", "known_errors": "This is one trajectory, and no yield or mean. The first collision changes smoothly with the aim and the energy, but what leaves and what damage stays can change wholly with a shift of a few tenths of an Å, as a real surface's vibrations would bring. The surface is undamaged, where one under a plasma is soon disordered. The electrons stay in their ground state, so an ion's neutralisation energy and any heating of the electrons are left out. Along the part of its path that lies no more than 1 Å outside the slab, Lindhard and Scharff's formula puts the projectile's loss to them at 1.8 eV (4% of its energy), which is only a rough guide for so slow an atom. The usual cells' sizes and frictions were tested with the learned potential NEP89 and a ZBL repulsion, on 780 impacts of Ar at 25 to 75 eV on 13 surfaces, against cells of about 800 to 1,500 atoms, which for the amorphous ones were wider but no deeper. The projectile's fate was the same in 97%, and the energy that it kept differed by a mean 0.4% of the impact's. Where either cell lost an atom off its top, both lost as many in about 70%. The counts of broken bonds differed by 28% of their mean. This sort of impact hasn't been checked against measurements.", "depths": "Depths count down from the host's top, which is the highest atom of its own elements in the slab at rest, outside any loose molecule, and are negative above that. Bonds are judged by distance.", "first_atoms_near_the_line_of_flight_in_r²SCAN": [{"atom": "Si", "depth_Å": 0.0, "off_the_line_by_Å": 0.69, "bonded_to": "3 Si", "its_shortest_bond_Å": 2.32}, {"atom": "Si", "depth_Å": 1.43, "off_the_line_by_Å": 1.27, "bonded_to": "4 Si", "its_shortest_bond_Å": 2.33}, {"atom": "Si", "depth_Å": 2.98, "off_the_line_by_Å": 1.23, "bonded_to": "4 Si", "its_shortest_bond_Å": 2.33}, {"atom": "Si", "depth_Å": 4.31, "off_the_line_by_Å": 1.98, "bonded_to": "4 Si", "its_shortest_bond_Å": 2.33}], "outcome_in_r²SCAN": "The Ar is reflected, and keeps 1.05 eV (2.1% of its energy). Nothing else leaves within 697 fs. Once relaxed, atoms of the slab that have moved by over 1 Å: 14 Si (the deepest began 4.3 Å beneath the host's top). The furthest move is 7.30 Å. Bonds between its remaining atoms that are broken: 18 Si–Si. New ones: 23 Si–Si (2.31 to 2.61 Å).", "the_trajectory_in_r²SCAN": {"fs": 697, "steps": 271, "the_projectile's_greatest_depth_Å": 3.26, "its_closest_approaches_Å": {"Si": 1.41}, "falls_to_a_lower_electronic_state": ["0.08 eV at 310 fs"], "what_came_clear": [{"what": "Ar", "through": "the top", "clear_after_fs": 538, "kinetic_energy_far_away_eV": 1.05, "degrees_from_the_normal": 25, "turned_by_degrees": 130, "cost_of_the_rest_of_its_way_when_taken_out_eV": 0.01}], "greatest_kinetic_energy_of_one_of_the_slab's_atoms_eV": {"Si": {"in_the_trajectory": 23.82, "from_a_head-on_collision_of_two_free_atoms": 48.48}}, "where_the_energy_is_at_the_end_eV": {"the_motion_of_all_that_left": 1.05, "the_motion_of_all_that_stayed": 10.19, "potential_energy": 18.59, "taken_up_by_friction": 20.04, "lost_in_changes_of_electronic_state": 0.08, "lost_by_the_total's_error": 0.05}, "some_steps": {"columns": ["fs", "the projectile's depth, Å", "its kinetic energy, eV", "its nearest atom, Å", "the slab's kinetic energy, eV", "the potential energy, eV"], "rows": [[0.8, -2.94, 50.01, "Si 3.75", 0.0, 0.0], [5.0, -2.38, 49.86, "Si 3.11", 0.0, 0.16], [9.2, -1.82, 48.95, "Si 2.49", 0.01, 1.08], [13.5, -1.25, 45.86, "Si 1.90", 0.14, 4.03], [18.1, -0.7, 31.2, "Si 1.44", 3.82, 15.09], [19.1, -0.58, 25.79, "Si 1.41", 7.3, 17.09], [24.8, -0.11, 14.77, "Si 1.83", 24.66, 10.51], [32.3, 0.38, 13.36, "Si 2.31", 28.0, 8.6], [94.3, 2.03, 1.33, "Si 2.32", 19.11, 29.03], [229.3, 2.31, 1.33, "Si 2.86", 14.08, 29.66], [376.3, -0.64, 0.75, "Si 2.79", 13.12, 26.07], [520.3, -3.49, 1.06, "Si 3.93", 10.54, 23.43], [562.3, null, null, null, 10.25, 22.43], [688.3, null, null, null, 8.97, 20.07]]}}, "the_hardest_collision": {"about": "The step with the greatest force on the projectile, before anything had left. Its potential energy counts from the slab at rest and the projectile far away, and is a single point in each method on r²SCAN's structures. ", "fs": 19.1, "depth_Å": -0.58, "nearest_atom": "Si", "distance_Å": 1.41, "r²SCAN_force_eV_per_Å": 60.3, "the_projectile's_kinetic_energy_eV": 25.79, "potential_energy_eV": {"r²SCAN": 17.09, "r²SCAN+rVV10": 16.95, "PBEsol": 16.41, "RPBE": 17.58}, "the_methods'_spread": "1.17 eV, which is 2% of the impact's energy"}, "afterwards": {"about": "The slab was relaxed in r²SCAN to forces of 0.05 eV/Å, which can leave a few tenths of an eV of strain. The lasting energy is that of this slab, and of each atom or group that was taken out, relaxed and at rest, over the untouched slab's and the free projectile's. The other methods' are single points on r²SCAN's structures. One k-point couples the damage to its periodic images, so each method's value includes +1.47 eV, by which a shifted 2×2 mesh changes r²SCAN's on the same structures. Each atom's places are those of its periodic image that began nearest the first contact, which needn't be the one that was pushed.", "lasting_energy_eV (negative is downhill)": {"r²SCAN": 9.08, "r²SCAN+rVV10": 9.04, "PBEsol": 7.37, "RPBE": 7.89}, "methods_on_its_sign": "they agree", "starting_places_with_no_like_atom_within_1_Å": "14 Si", "net_moment_before_and_after_μB": [0.0, 0.1], "the_furthest_moves_of_over_1_Å": ["Si from -5.40 0.67 -1.45 to -8.01 7.21 0.48", "Si from -3.34 1.48 -0.71 to -9.17 5.23 0.71", "Si from 0.04 -4.76 -1.45 to 3.29 -6.40 -0.95", "Si from 3.65 -5.51 0.00 to 1.03 -4.36 -1.25", "Si from 2.09 -3.95 -0.71 to 2.53 -1.34 0.57", "Si from -1.78 -0.08 0.00 to -2.68 0.52 -1.92", "Si from 2.74 -7.17 -1.44 to 3.64 -8.92 -0.75", "Si from -1.33 -3.25 -2.67 to -1.86 -3.94 -4.37", "Si from -2.71 -4.59 -4.08 to -2.93 -3.88 -2.34", "Si from -4.04 -0.53 -2.98 to -5.30 -0.42 -3.78"]}, "starting_structure": {"about": "36 atoms at and beneath the first contact, relaxed in r²SCAN. All places are in Cartesian Å, with x and y from the aim, and z from the host's top. The line of flight crosses x = y = 0 at z = 1.99.", "cell": [[10.872, 10.872, 0.0], [-10.872, 10.872, 0.0], [0.0, 0.0, 25.9]], "r²SCAN_gap_on_these_k-points_eV": 0.43, "atoms": ["Si -1.78 -0.08 0.00", "Si 3.65 5.36 0.00", "Si -0.88 4.45 -0.01", "Si 4.55 -0.98 -0.01", "Si -6.32 -0.98 -0.01", "Si -0.88 -6.42 -0.01", "Si -4.76 -2.54 -0.70", "Si 0.69 2.89 -0.71", "Si 2.09 -3.95 -0.71", "Si -3.34 1.48 -0.71", "Si -0.12 0.83 -1.43", "Si -2.70 -1.73 -1.43", "Si 2.74 3.70 -1.44", "Si 2.91 -1.90 -1.45", "Si -2.53 3.54 -1.45", "Si 0.04 -4.76 -1.45", "Si -5.40 0.67 -1.45", "Si 5.47 0.67 -1.45", "Si 0.04 6.11 -1.45", "Si -1.33 -3.25 -2.67", "Si 1.39 -0.53 -2.67", "Si 4.11 2.19 -2.68", "Si -1.32 2.18 -2.98", "Si -4.04 -0.53 -2.98", "Si 1.39 4.90 -2.98", "Si 4.11 -3.25 -2.98", "Si 0.05 -1.92 -4.08", "Si 2.73 0.85 -4.08", "Si -2.71 -4.59 -4.08", "Si -2.66 0.81 -4.31", "Si 0.01 3.57 -4.31", "Si -1.27 -0.59 -5.55", "Si 1.41 2.17 -5.55", "Si 1.37 -3.23 -5.55", "Si 4.05 -0.48 -5.55", "Si 0.05 0.81 -6.90"]}, "run_times": ["r²SCAN relaxation in VASP (176 atoms): 1,310 s on 32 vCPUs (Intel Xeon).", "single points of a free atom or molecule in VASP, in several spin states (r²SCAN) (1 atoms): 32 s on 16 vCPUs (AMD EPYC).", "a leg of a r²SCAN trajectory in VASP, 9 runs (177 atoms): 1,920 to 7,686 s each on 32 vCPUs (AMD EPYC, Intel Xeon).", "single points in VASP (r²SCAN, r²SCAN+rVV10, PBEsol, RPBE), 3 runs (176 to 177 atoms): 286 to 1,036 s each on 32 vCPUs (AMD EPYC, Intel Xeon).", "single points of a free atom or molecule in VASP, in several spin states (r²SCAN, r²SCAN+rVV10, PBEsol, RPBE) (1 atoms): 54 s on 16 vCPUs (AMD EPYC).", "r²SCAN relaxation in VASP, after an impact (176 atoms): 12,463 s on 32 vCPUs (AMD EPYC).", "single point in VASP (r²SCAN), 2 runs (176 atoms): 540 to 2,462 s each on 32 vCPUs (AMD EPYC, Intel Xeon).", "r²SCAN single point in VASP, with Bader's charges by critic2 (176 atoms): 283 s on 32 vCPUs (AMD EPYC)."]}